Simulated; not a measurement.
{"series": "Adsorption of the chlorosilanes on hydroxylated rutile SnO₂(110), with 4.7 terminal OH and 4.7 bridging OH per nm², beyond DFT", "what_changes": "the number of Cl", "about": "These values are gathered from the members' own records, and the series may have further members that aren't given here. A pair of members is compared in the methods that have both. The methods disagree on it if two put it in opposite orders, each by more than any stated margin, and it's otherwise too close to tell if one is within that margin. Signs are counted likewise. A percentage is null where the mean size is within the margin. Agreement between methods doesn't show that they're right.", "quantities": [{"quantity": "adsorption energy, in eV", "methods_and_checks": ["Plane-wave PAW DFT, with one adsorbate in a periodic slab's cell. A learned potential proposed the poses, r²SCAN+rVV10 relaxed the best, and the other functionals took its lowest structure, which they relaxed again on metals and left as it was elsewhere, so another form may be lower in them. Each value is for the lowest structure found in which the adsorbate stays whole, counted from the clean slab and the free adsorbate, and is negative for binding. A member that reacted in every start, or in effect in its lowest structure, is missing. Reactions weren't searched for and no barrier was calculated, so a member with no remark on a lower product may be only metastable too. Members can also differ in their cell, as each one's coverage shows, and unlike surfaces in their slab's thickness and in how fully they're ended. The methods beyond DFT are single points on r²SCAN+rVV10's structures. The RPA takes the whole slab and PBEsol's orbitals, and rSE adds renormalised single excitations. A CCSD(T)-corrected value is RPA+rSE's on the slab, or failing that r²SCAN+rVV10's, plus CCSD(T)'s difference from it on a capped cluster."], "members": [{"member": "SiH4", "note": "0.8 per nm²; no bond to the surface; in r²SCAN+rVV10 its class is unchecked against measurements; in RPA+rSE its class is unchecked against measurements", "RPA+rSE": -0.24, "RPA": -0.15, "r²SCAN+rVV10": -0.25, "rev-vdW-DF2": -0.21, "RPBE-D3": -0.22, "HSE06-D3": -0.31, "ωB97M-V": -0.27}, {"member": "SiCl4", "note": "0.8 per nm²; hydrogen-bonded; in r²SCAN+rVV10 its class is unchecked against measurements; in RPA+rSE its class is unchecked against measurements", "RPA+rSE": -0.44, "RPA": -0.32, "r²SCAN+rVV10": -0.46, "rev-vdW-DF2": -0.37, "RPBE-D3": -0.4, "HSE06-D3": -0.56, "ωB97M-V": -0.49}], "agreement": {"margin": 0.05, "all methods": {"on_each_member's_sign": {"agree": 2, "disagree": 0}, "on_each_pair's_order": {"agree": 1, "disagree": 0}}, "RPA against RPA+rSE": {"on_each_member's_sign": {"agree": 2, "disagree": 0}, "on_each_pair's_order": {"agree": 1, "disagree": 0}, "mean_difference": 0.105, "mean_absolute_difference_as_percent_of_the_mean_size": 30.9, "mean_absolute_difference_in_changes_between_members_as_percent_of_their_mean_size": 15.0}, "r²SCAN+rVV10 against RPA+rSE": {"on_each_member's_sign": {"agree": 2, "disagree": 0}, "on_each_pair's_order": {"agree": 1, "disagree": 0}, "mean_difference": -0.015, "mean_absolute_difference_as_percent_of_the_mean_size": 4.4, "mean_absolute_difference_in_changes_between_members_as_percent_of_their_mean_size": 5.0}, "rev-vdW-DF2 against RPA+rSE": {"on_each_member's_sign": {"agree": 2, "disagree": 0}, "on_each_pair's_order": {"agree": 1, "disagree": 0}, "mean_difference": 0.05, "mean_absolute_difference_as_percent_of_the_mean_size": 14.7, "mean_absolute_difference_in_changes_between_members_as_percent_of_their_mean_size": 20.0}, "RPBE-D3 against RPA+rSE": {"on_each_member's_sign": {"agree": 2, "disagree": 0}, "on_each_pair's_order": {"agree": 1, "disagree": 0}, "mean_difference": 0.03, "mean_absolute_difference_as_percent_of_the_mean_size": 8.8, "mean_absolute_difference_in_changes_between_members_as_percent_of_their_mean_size": 10.0}, "HSE06-D3 against RPA+rSE": {"on_each_member's_sign": {"agree": 2, "disagree": 0}, "on_each_pair's_order": {"agree": 1, "disagree": 0}, "mean_difference": -0.095, "mean_absolute_difference_as_percent_of_the_mean_size": 27.9, "mean_absolute_difference_in_changes_between_members_as_percent_of_their_mean_size": 25.0}, "ωB97M-V against RPA+rSE": {"on_each_member's_sign": {"agree": 2, "disagree": 0}, "on_each_pair's_order": {"agree": 1, "disagree": 0}, "mean_difference": -0.04, "mean_absolute_difference_as_percent_of_the_mean_size": 11.8, "mean_absolute_difference_in_changes_between_members_as_percent_of_their_mean_size": 10.0}}}]}